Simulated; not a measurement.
{"reaction": "Rh(EtCp)(cod) + SiH4 → Rh(SiH3)(cod) + EtCpH", "what": "Silylation in the gas: the SiH3 of SiH4 takes the place of EtCp on Rh, and that leaves with its H.", "abbreviations": {"EtCpH": "1-ethylcyclopentadiene, C7H10", "EtCp": "ethylcyclopentadienyl, C7H9", "cod": "1,5-cyclooctadiene, C8H12"}, "about": "One reaction of two uncharged molecules in the gas. The first is a precursor for atomic layer or chemical vapour deposition, a fragment of one or the product of its earlier exchanges, and the other a co-reactant, etchant, by-product or radical that it may meet. Such reactions run where doses overlap, and are only analogues of those on a surface. The reaction was listed by rule, so the same pair may react faster in another way, and its molecules may never have been made. Each is taken as a monomer, though some, such as BH3 and many of Al's, dimerise. Formulas show which atoms are joined, and no multiple bonds.", "method": {"program": "PySCF 2.15.1, in Gaussian basis sets with density fitting. Elements beyond Kr have scalar-relativistic core potentials, and lighter ones no relativity.", "search": "The learned potential OrbMol-v2 searched each molecule's shapes, conformers and spins. It sought the path from random guesses with the bonds half made, and by drawing the free molecules together, and followed each saddle down on both sides. Isomers of one complex are taken to interconvert freely.", "structures": "The lowest few forms of each molecule and the lowest path's saddles were relaxed in ωB97X-D3(BJ), in def2-TZVP with def2-SVP on C and H. So were that path's intermediates, and the reactants' complex and the deepest one where the potential binds them by over 34 kJ/mol, in one whole spin. That functional also gave the harmonic vibrations (by finite differences), the dipoles, the Mayer bond orders and the Hirshfeld charges, whose free atoms are spherical, spin-restricted Hartree–Fock ones.", "energies": "Single points on those structures in def2-TZVPD, with no counterpoise correction. ωB97M-V is the main method, and each molecule has the spin that is lowest in it. Open shells are unrestricted, and so is a singlet saddle, pair's complex or molecule with a partly filled d shell, where ωB97X-D3(BJ) finds that lower. Those states were tested for stability only in that functional, from which the others start. The d⁰ molecules of Cr, Ru and Os were tested too, unless a doubt says otherwise, but are taken as open shells only where all four functionals prefer that by 8 kJ/mol or more, since exact exchange favours it. Other singlet molecules are restricted and untested. r²SCAN has no exact exchange, and usually puts barriers too low. Spin–orbit coupling is left out, but for the levels of free O, OH and halogen atoms, which are from separate first-order PBE0 runs in our DFT code.", "thermal_terms": "Ideal gases at 1 bar, of rigid rotors with unscaled harmonic vibrations, each in one conformer. The entropy of modes under about 100 cm⁻¹ is damped by Grimme's formula. All the methods share these terms.", "rates": "Transition-state theory from the free reactants over each saddle, with Eckart's tunnelling. That is in series with their meeting, as hard spheres 5 Å across, and with the products' parting, by detailed balance with such a meeting (or for a single product, with its falling apart at kT/h). They're forward rates, in the limit of high pressure, with any complex in a steady state. An error of 10 kJ/mol changes one eightfold at 300 °C. The shared entropies' error can be tenfold too, and isn't in the spread."}, "known_errors": ["Against measurements on small molecules, ωB97M-V missed three of our five marks. Its reaction enthalpies are off by 7 kJ/mol on average (8%) in 27 cases with no transition metal, which passed, and by 20 (24%) in 14 with one, which missed. Its 16 rates of abstraction are off threefold on average, which passed. Its 12 other rates are off twentyfold, and their changes between like cases by 106%, which missed. The worst are its only two of transition metals: Ti(NMe2)4 with NH3 is ten million times too slow, for no known reason, and Fe(CO)4 with H2, which changes spin, 20,000 times too fast. Its 20 activation energies are off by 7 kJ/mol (42%), which missed. In that order CCSD(T), which lacks that Ti case, is off by 6%, 16%, elevenfold, eightfold and 21%. Four more cases have no calculated rate. Nearly all the rates are of silanes and germanes, and none is of Mo, W, Ru, Rh or Ir, nor of an exchange between centres, a silylation, an addition to an oxo or a transfer of O.", "In 47 random cases with a rate, most of them small, a separate search from other random starts gave one over ten times higher in 1 (2%), by 300,000 times, and over ten times lower in 2.", "DFT refines only the potential's lowest saddle for a stage, unless that fails. "], "molecules": {"Rh(EtCp)(cod)": {"spin": "singlet", "reacting_bonds": ["Rh–C 2.21 Å, order 0.45; summed over that group's 5 donor atoms, 1.80"], "charges_e": ["Rh +0.35"], "dipole_D": 0.41, "symmetry_number": 1}, "SiH4": {"spin": "singlet", "reacting_bonds": ["H–Si 1.48 Å, order 0.96"], "dipole_D": 0.0, "symmetry_number": 12}, "Rh(SiH3)(cod)": {"spin": "singlet", "reacting_bonds": ["Rh–Si 2.33 Å, order 0.93"], "charges_e": ["Rh +0.24"], "dipole_D": 4.22, "symmetry_number": 1}, "EtCpH": {"spin": "singlet", "reacting_bonds": ["H–C 1.11 Å, order 0.92"], "dipole_D": 0.76, "symmetry_number": 1}}, "reaction_enthalpy_at_298_K_kJ_mol": {"ωB97M-V": 178.4, "PW6B95-D3(BJ)": 172.2, "PBE0-D3(BJ)": 167.0, "r²SCAN-D4": 171.8, "range": "11.4 kJ/mol, 7% of their mean size", "signs": "agree"}, "of_which_zero_point_kJ_mol": 2.7, "reaction_entropy_at_298_K_J_mol_K": 67.7, "ωB97M-V_reaction_free_energy_at_1_bar_kJ_mol": {"100 °C": 152.9, "200 °C": 145.8, "300 °C": 138.7, "400 °C": 131.5}, "paths": [{"whole_spin": "singlet", "tries": 192, "path": "The lowest found. A lower one may exist.", "stages": [{"imaginary_mode_cm-1": "221i", "enthalpy_over_the_free_reactants_at_298_K_kJ_mol": {"ωB97M-V": 127.0, "PW6B95-D3(BJ)": 120.1, "PBE0-D3(BJ)": 110.9, "r²SCAN-D4": 108.5, "range": "18.5 kJ/mol, 16% of their mean size", "signs": "agree"}, "of_which_zero_point_kJ_mol": 5.1, "entropy_at_298_K_J_mol_K": -132.7, "parting": ["Rh–C 2.14 Å, order 0.64; summed over that group's 5 donor atoms, 0.88", "H–Si 1.52 Å, order 0.65"], "forming": ["Rh–Si 2.75 Å, order 0.33", "H–C 2.30 Å, order 0.00"], "other_bonds_between_the_two": ["Rh–H 1.70 Å, order 0.30"], "charge_on_the_first_reactants_atoms_e": -0.01, "structure_Å": "Rh 0.00 0.00 0.00; C -4.68 -0.34 -1.21; H -4.49 -1.13 -0.47; H -5.50 0.29 -0.83; H -5.02 -0.82 -2.14; C -3.42 0.49 -1.45; H -3.64 1.30 -2.18; H -3.13 1.01 -0.52; C -2.24 -0.30 -1.94; C -2.22 -1.57 -2.47; H -3.08 -2.24 -2.54; C -0.87 -1.91 -2.86; H -0.56 -2.86 -3.28; C -0.05 -0.83 -2.60; H 1.01 -0.76 -2.84; C -0.85 0.22 -1.95; H -0.71 1.27 -2.25; C 1.48 -0.32 1.57; H 1.67 -1.40 1.59; C 0.29 0.13 2.14; H -0.33 -0.62 2.65; C 0.00 1.55 2.59; H -1.09 1.63 2.72; H 0.45 1.74 3.58; C 0.46 2.60 1.57; H 1.50 2.91 1.77; H -0.15 3.51 1.68; C 0.34 2.10 0.14; H -0.46 2.56 -0.45; C 1.39 1.50 -0.57; H 1.34 1.55 -1.66; C 2.76 1.18 -0.03; H 3.23 0.48 -0.73; H 3.39 2.09 -0.03; C 2.72 0.55 1.37; H 3.62 -0.07 1.52; H 2.75 1.32 2.15; Si -1.26 -2.26 0.92; H -1.88 -3.37 0.16; H -1.05 -1.32 -0.26; H -2.26 -1.70 1.86; H -0.08 -2.77 1.65"}, {"saddle_between": "an intermediate that of the reacting bonds has only the old Rh–C and the new Rh–Si and the products' complex, by descents on the potential, whose saddle is like this one", "imaginary_mode_cm-1": "812i", "enthalpy_over_the_free_reactants_at_298_K_kJ_mol": {"ωB97M-V": 144.7, "PW6B95-D3(BJ)": 134.6, "PBE0-D3(BJ)": 125.3, "r²SCAN-D4": 116.9, "range": "27.8 kJ/mol, 21% of their mean size", "signs": "agree"}, "of_which_zero_point_kJ_mol": 0.6, "entropy_at_298_K_J_mol_K": -137.2, "parting": ["Rh–C 2.26 Å, order 0.40; summed over that group's 5 donor atoms, 0.96", "H–Si 2.57 Å, order 0.04"], "forming": ["Rh–Si 2.27 Å, order 0.99", "H–C 1.64 Å, order 0.34"], "other_bonds_between_the_two": ["Rh–H 1.55 Å, order 0.62"], "charge_on_the_first_reactants_atoms_e": 0.14, "structure_Å": "Rh 0.00 0.00 0.00; C 0.01 -4.02 0.81; H -0.17 -5.11 0.82; H -0.69 -3.56 0.10; H 1.03 -3.86 0.44; C -0.17 -3.43 2.22; H 0.53 -3.94 2.90; H -1.18 -3.65 2.60; C 0.08 -1.95 2.31; C 1.10 -1.21 1.56; H 2.06 -1.68 1.31; C 1.05 0.17 2.06; H 1.82 0.92 1.92; C 0.00 0.26 2.96; H -0.30 1.16 3.50; C -0.58 -1.05 3.13; H -1.44 -1.29 3.76; C -0.90 0.98 -1.68; H -0.21 1.74 -2.08; C -0.56 -0.36 -2.01; H 0.35 -0.49 -2.61; C -1.51 -1.53 -2.15; H -0.92 -2.45 -2.00; H -1.87 -1.57 -3.20; C -2.71 -1.53 -1.20; H -3.14 -2.55 -1.18; H -3.51 -0.89 -1.59; C -2.39 -1.13 0.22; H -2.18 -1.93 0.93; C -2.47 0.12 0.72; H -2.35 0.23 1.80; C -2.81 1.40 -0.01; H -2.37 2.23 0.56; H -3.91 1.56 0.03; C -2.32 1.49 -1.46; H -3.01 0.98 -2.14; H -2.35 2.55 -1.76; Si 1.96 0.89 -0.74; H 2.12 0.88 -2.23; H 3.17 0.21 -0.19; H 0.82 -1.32 -0.05; H 2.07 2.32 -0.33"}], "lowest_complexes_found": [{"what": "the products' complex", "enthalpy_over_the_free_reactants_at_298_K_kJ_mol": {"ωB97M-V": 33.7, "PW6B95-D3(BJ)": 34.8, "PBE0-D3(BJ)": 23.9, "r²SCAN-D4": 32.4, "range": "10.9 kJ/mol, 35% of their mean size", "signs": "agree"}, "entropy_at_298_K_J_mol_K": -168.0, "parting": ["Rh–C 2.15 Å, order 0.62; summed over that group's 5 donor atoms, 2.23", "H–Si 2.75 Å, order 0.00"], "forming": ["Rh–Si 2.38 Å, order 0.81", "H–C 1.09 Å, order 0.94"], "other_bonds_between_the_two": ["C–Si 3.07 Å, order 0.13"], "charge_on_the_first_reactants_atoms_e": 0.18}, {"what": "an intermediate that of the reacting bonds has only the old Rh–C and the new Rh–Si", "enthalpy_over_the_free_reactants_at_298_K_kJ_mol": {"ωB97M-V": 12.6, "PW6B95-D3(BJ)": 20.0, "PBE0-D3(BJ)": 12.1, "r²SCAN-D4": 13.1, "range": "7.9 kJ/mol, 55% of their mean size", "signs": "agree"}, "entropy_at_298_K_J_mol_K": -134.3, "parting": ["Rh–C 2.19 Å, order 0.43; summed over that group's 5 donor atoms, 1.80", "H–Si 2.14 Å, order 0.20"], "forming": ["Rh–Si 2.29 Å, order 0.85", "H–C 2.85 Å, order 0.05"], "other_bonds_between_the_two": ["Rh–H 1.55 Å, order 0.72"], "charge_on_the_first_reactants_atoms_e": 0.2}]}], "rates": {"°C": [100, 200, 300, 400], "log10_rate_constant_cm3_per_molecule_and_s": {"ωB97M-V": [-33.9, -29.4, -26.5, -24.4], "PW6B95-D3(BJ)": [-32.5, -28.3, -25.6, -23.7], "PBE0-D3(BJ)": [-31.2, -27.3, -24.8, -22.9], "r²SCAN-D4": [-30.3, -26.4, -24.0, -22.3], "range": [3.6, 3.0, 2.5, 2.1]}, "ωB97M-V_log10_chance_per_collision": [-24.5, -20.1, -17.2, -15.2], "ωB97M-V_limited_at_300_°C_by": "a saddle", "ωB97M-V_tunnelling_factor_at_the_highest_saddle": [1.0, 1.0, 1.0, 1.0]}, "doubts": ["Some of these results are doubtful; see the notes after them."], "notes_on_the_results": {"doubts": ["On the potential the singlet saddle's descent towards the reactants stops in a strained form, about 118 kJ/mol over them. The way between the two wasn't sought, so the barrier may be higher.", "DFT didn't confirm the potential's lowest saddle for a stage of the singlet path, so the one given is from its next, which was up to 39 kJ/mol higher."]}, "run_times": ["search over shapes, conformers and spins, with the learned potential OrbMol-v2, 2 runs (25 to 37 atoms): 74 to 287 s each on 16 vCPUs (AMD EPYC).", "ωB97X-D3(BJ) relaxations and vibrations, and single points in four functionals, in PySCF (37 atoms): 8,662 s on 16 vCPUs (Intel Xeon).", "search over shapes, conformers and spins, with the learned potential OrbMol-v2, 2 runs (5 to 17 atoms): 13 to 39 s each on 4 vCPUs (AMD EPYC, Intel Xeon).", "ωB97X-D3(BJ) relaxations and vibrations, and single points in four functionals, in PySCF, 2 runs (5 to 17 atoms): 24 to 633 s each on 4 vCPUs (AMD EPYC).", "ωB97X-D3(BJ) relaxations and vibrations, and single points in four functionals, in PySCF (25 atoms): 3,254 s on 8 vCPUs (AMD EPYC).", "search for a reaction's path, with the learned potential OrbMol-v2, 2 runs (42 atoms): 3,988 to 4,015 s each on 16 vCPUs (AMD EPYC).", "ωB97X-D3(BJ) saddle search and vibrations, and single points in four functionals, in PySCF, 2 runs (42 atoms): 15,123 to 43,146 s each on 16 vCPUs (AMD EPYC).", "ωB97X-D3(BJ) relaxation of a complex, its vibrations, and single points in four functionals, in PySCF, 2 runs (42 atoms): 12,519 to 15,323 s each on 16 vCPUs (AMD EPYC)."]}